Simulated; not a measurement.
{"series": "Ordered monolayers: R–COOH → RCOO* + H*; bare MgO(100); 4.55 molecules per nm²", "what_changes": "the tail", "about": "These values are gathered from the members' own records, and the series may have further members that aren't given here. A pair of members is compared in the methods that have both. The methods disagree on it if two put it in opposite orders, each by more than any stated margin, and it's otherwise too close to tell if one is within that margin. Signs are counted likewise. A percentage is null where the mean size is within the margin. Agreement between methods doesn't show that they're right.", "quantities": [{"quantity": "the energy of the equation, per molecule, in eV", "methods_and_checks": ["Plane-wave PAW DFT in VASP 6.6.1, at 0 K with no vibrations. rev-vdW-DF2 relaxed the structures, and r²SCAN+rVV10, optB88-vdW and BEEF-vdW are single points on those. These calculations missed our marks against measured monolayers, as their changes of work function are off by 69 to 87%, mostly too negative, and their energies are unchecked. A second, harder search of 55 random layers found a packing over 0.1 eV lower for 3 of them, by up to 0.3 eV (16%). It moved their changes of work function, which depend strongly on the packing, by about 0.14 eV (12%) on average, and by up to 1.6 eV."], "members": [{"member": "R = butyl", "rev-vdW-DF2": -1.72, "r²SCAN+rVV10": -1.95, "optB88-vdW": -1.99, "BEEF-vdW": -1.48}, {"member": "R = phenyl", "rev-vdW-DF2": -1.73, "r²SCAN+rVV10": -1.99, "optB88-vdW": -1.99, "BEEF-vdW": -1.42}, {"member": "R = octyl", "rev-vdW-DF2": -2.05, "r²SCAN+rVV10": -2.25, "optB88-vdW": -2.46, "BEEF-vdW": -1.82}, {"member": "R = dodecyl", "rev-vdW-DF2": -2.41, "r²SCAN+rVV10": -2.63, "optB88-vdW": -2.95, "BEEF-vdW": -2.07}], "agreement": {"margin": 0.1, "all methods": {"on_each_member's_sign": {"agree": 4, "disagree": 0}, "on_each_pair's_order": {"agree": 5, "disagree": 0, "too_close_to_tell": 1}}, "r²SCAN+rVV10 against rev-vdW-DF2": {"on_each_member's_sign": {"agree": 4, "disagree": 0}, "on_each_pair's_order": {"agree": 5, "disagree": 0, "too_close_to_tell": 1}, "mean_difference": -0.227, "mean_absolute_difference_as_percent_of_the_mean_size": 11.5, "mean_absolute_difference_in_changes_between_members_as_percent_of_their_mean_size": 7.9}, "optB88-vdW against rev-vdW-DF2": {"on_each_member's_sign": {"agree": 4, "disagree": 0}, "on_each_pair's_order": {"agree": 5, "disagree": 0, "too_close_to_tell": 1}, "mean_difference": -0.37, "mean_absolute_difference_as_percent_of_the_mean_size": 18.7, "mean_absolute_difference_in_changes_between_members_as_percent_of_their_mean_size": 41.0}, "BEEF-vdW against rev-vdW-DF2": {"on_each_member's_sign": {"agree": 4, "disagree": 0}, "on_each_pair's_order": {"agree": 5, "disagree": 0, "too_close_to_tell": 1}, "mean_difference": 0.28, "mean_absolute_difference_as_percent_of_the_mean_size": 14.2, "mean_absolute_difference_in_changes_between_members_as_percent_of_their_mean_size": 16.7}}}, {"quantity": "the change of work function, in eV", "methods_and_checks": ["Plane-wave PAW DFT in VASP 6.6.1, at 0 K with no vibrations. rev-vdW-DF2 relaxed the structures, and r²SCAN+rVV10, optB88-vdW and BEEF-vdW are single points on those. These calculations missed our marks against measured monolayers, as their changes of work function are off by 69 to 87%, mostly too negative, and their energies are unchecked. A second, harder search of 55 random layers found a packing over 0.1 eV lower for 3 of them, by up to 0.3 eV (16%). It moved their changes of work function, which depend strongly on the packing, by about 0.14 eV (12%) on average, and by up to 1.6 eV."], "members": [{"member": "R = butyl", "rev-vdW-DF2": 0.79, "r²SCAN+rVV10": 0.89, "optB88-vdW": 0.8, "BEEF-vdW": 0.92}, {"member": "R = phenyl", "rev-vdW-DF2": 0.38, "r²SCAN+rVV10": 0.48, "optB88-vdW": 0.39, "BEEF-vdW": 0.5}, {"member": "R = octyl", "rev-vdW-DF2": 0.98, "r²SCAN+rVV10": 1.09, "optB88-vdW": 1.0, "BEEF-vdW": 1.12}, {"member": "R = dodecyl", "rev-vdW-DF2": 0.77, "r²SCAN+rVV10": 0.87, "optB88-vdW": 0.78, "BEEF-vdW": 0.9}], "agreement": {"margin": 0.3, "all methods": {"on_each_member's_sign": {"agree": 4, "disagree": 0}, "on_each_pair's_order": {"agree": 3, "disagree": 0, "too_close_to_tell": 3}}, "r²SCAN+rVV10 against rev-vdW-DF2": {"on_each_member's_sign": {"agree": 4, "disagree": 0}, "on_each_pair's_order": {"agree": 3, "disagree": 0, "too_close_to_tell": 3}, "mean_difference": 0.103, "mean_absolute_difference_as_percent_of_the_mean_size": 14.0, "mean_absolute_difference_in_changes_between_members_as_percent_of_their_mean_size": 1.6}, "optB88-vdW against rev-vdW-DF2": {"on_each_member's_sign": {"agree": 4, "disagree": 0}, "on_each_pair's_order": {"agree": 3, "disagree": 0, "too_close_to_tell": 3}, "mean_difference": 0.0125, "mean_absolute_difference_as_percent_of_the_mean_size": 1.7, "mean_absolute_difference_in_changes_between_members_as_percent_of_their_mean_size": 1.6}, "BEEF-vdW against rev-vdW-DF2": {"on_each_member's_sign": {"agree": 4, "disagree": 0}, "on_each_pair's_order": {"agree": 3, "disagree": 0, "too_close_to_tell": 3}, "mean_difference": 0.13, "mean_absolute_difference_as_percent_of_the_mean_size": 17.8, "mean_absolute_difference_in_changes_between_members_as_percent_of_their_mean_size": 3.3}}}]}